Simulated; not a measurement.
{"formula": "Ca6Au2Sn7", "space_group": "C2/m", "property": "Bader charges", "method": {"name": "r²SCAN, with Bader's analysis of the density", "program": "our DFT code", "known_error": "In our tests on over 100 crystals, our DFT code's and VASP's mean charges of an element differed by 0.01 e in the median, and by about 0.3 e at most, in perchlorates, where our DFT code's match a calculation with all the electrons."}, "notes": ["Sites are numbered by element in the order of the structure's list, and are given only where an element's atoms differ by 0.05 e or more.", "A Bader charge is not an oxidation state: in a salt it's usually smaller, and in an alloy it also counts how the atoms share the space.", "Our own script averages the atoms' charges, and gives any maximum of the density on a bond between two like atoms of a non-metal or metalloid to those atoms.", "Electrons between the atoms, as in an electride, count as an atom's unless the density has a maximum there.", "The values leave out spin–orbit coupling."], "values": {"mean_charges_e": {"Ca": 1.39, "Au": -1.23, "Sn": -0.84}, "charges_of_unlike_sites_e": {"Sn1": -0.37, "Sn2": -1.28, "Sn3": -1.15, "Sn4": -0.31}, "mean_basin_volumes_Å3": {"Ca": 15.7, "Au": 28.0, "Sn": 38.2}}, "structure": {"cell": {"a": 14.525, "b": 4.599, "c": 12.551, "beta": 94.37}, "sites": [["Ca", "4i", 0.1968, 0, 0.7926], ["Ca", "4i", 0.3663, 0, 0.4952], ["Ca", "4i", 0.4587, 0, 0.7966], ["Au", "4i", 0.1759, 0, 0.1174], ["Sn", "2a", 0, 0, 0], ["Sn", "4i", 0.01, 0, 0.6176], ["Sn", "4i", 0.1823, 0, 0.3353], ["Sn", "4i", 0.3484, 0, 0.0235]], "relaxed_in": "r²SCAN", "starting_structure": "a guess, made by putting other elements into another crystal's structure, and relaxing or resizing it with learned potentials"}, "ground_state": {"method": "r²SCAN", "program": "our DFT code", "energy_above_hull_meV_per_atom": 35, "magnetic_order": "none"}, "run_times": {"this_property": ["Our DFT code, r²SCAN single point with Bader charges (15 atoms, 225 k-points): 22 s on 16 vCPUs (AMD EPYC)."]}}